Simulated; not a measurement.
{"formula": "Zr3Ti2Ir3", "space_group": "P6_3/mcm", "property": "plasma frequency and Fermi velocity", "method": {"name": "r²SCAN", "program": "The DFT code and BoltzTraP2 26.3.1", "known_error": "In our tests on 28 metals, its plasma frequencies missed the measured ones by 13% in the median and were mostly too high, most of all in the magnets Fe and FeSn, at 1.7 and 2.6 times the measured."}, "notes": ["BoltzTraP2 interpolated the bands from 1008 irreducible k-points. The sums over the Fermi surface are at 300 K, without spin–orbit coupling. The plasma frequency is Drude's, unscreened. All electrons are taken to have one mean free path λ, which isn't calculated. Correlations that make electrons heavier are left out.", "These are the figures of the magnetic order that is given, and can change much with that order."], "caution": "The crystal's structure or ground state is in some doubt; see the notes after the results.", "values": {"plasma_frequency_eV": 2.43, "rms_fermi_velocity_1e5_m_per_s": 2.18, "resistivity_times_mean_free_path_1e-16_ohm_m2": 20.3, "lowest_plasma_frequency_eV": 1.91, "highest_plasma_frequency_eV": 3.22, "resistivity_times_mean_free_path_along_best_axis_1e-16_ohm_m2": 13.0, "resistivity_times_mean_free_path_along_worst_axis_1e-16_ohm_m2": 28.2}, "structure": {"cell": {"a": 7.897, "c": 5.285}, "sites": [["Zr", "6g", 0.2477, 0, 0.25], ["Ti", "4d", "1/3", "2/3", 0], ["Ir", "6g", 0.5944, 0, 0.25]], "relaxed_in": "r²SCAN", "starting_structure": "a guess, made by putting other elements into another crystal's structure, and relaxing or resizing it with learned potentials"}, "ground_state": {"method": "r²SCAN", "program": "dft", "energy_above_hull_meV_per_atom": 1, "magnetic_order": "antiferromagnetic", "kind_of_order_is_decided_in_this_method": false}, "notes_on_the_results": {"notes": ["The plasma frequency is 1.91 eV in the ab plane and 3.22 along c, with a root mean square of 2.43. On their own k-mesh, these sums have 0.85 states per eV and atom at the Fermi level.", "The resistivity times λ is 28.2 × 10⁻¹⁶ Ω m² in the ab plane and 13.0 along c, with a harmonic mean of 20.3.", "The remaining notes are on the crystal's structure and ground state.", "The magnetic order is undecided, since the lowest states are too close to rank with confidence. DFT often gives a metal weak moments that the real one lacks, so this one's may not be real."]}, "run_times": {"this_property": ["r²SCAN single point with band energies, 11 runs (16 atoms, 490 k-points, spin-polarised): from 44 s (bands at 35 k-points) to 2.8 min (bands at 320 k-points) on 16 vCPUs (AMD EPYC), summing to 23 min.", "BoltzTraP2, band interpolation and Boltzmann transport, 5 runs (16 atoms, 18 bands): from 3 s (35 irreducible k-points) to 15 s (1,008 irreducible k-points) on 4 vCPUs (Intel Xeon), summing to 32 s.", "Together these used 6.2 vCPU-hours."]}}